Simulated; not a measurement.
{"material": "I-4 Ni₃P(110) on F-43m GaN(110)", "family": "metals on semiconductors and insulators", "design": {"substrate": "GaN F-43m", "film": "Ni3P", "fit": 1}, "method": "One abrupt interface between two stoichiometric slabs in vacuum, at 0 K, with the film strained to the substrate. Each crystal was relaxed beforehand in r²SCAN+rVV10 in VASP. The learned potential PET-MAD ranked its faces and endings, and with D3 chose the arrangement, and but for a ferromagnet set the film's thinning and inner displacements and each slab's far face, which DFT holds as they are. r²SCAN+rVV10 in our DFT code (PAW, 480 eV, dipole correction) relaxed up to 6 Å on each side of the interface, and the same atoms of each slab alone, for up to three pairs of endings. The values are those of the pair with the highest work of separation less what its two cuts cost in the potential. Band edges are those of the unstrained bulk crystals in HSE06, plus any spin–orbit shift from r²SCAN in VASP, lined up by the atoms' potentials in each slab's middle, and followed to the interface along any field there.", "check_against_measurements": {"summary": "The barriers were compared with published measurements on 249 pairs, whatever face was measured and with a pair's two barriers related by its measured gap, and were 0.45 eV off for electrons and 0.53 for holes (root mean square), with the largest misses on wide gaps. Their differences between two substrates under one metal beat predicting none, though for electrons only narrowly without the gaps of over 5 eV, but those between two metals on one substrate didn't: they were 0.44 eV off against 0.38, though 70% of those measured at 0.2 eV or more had the right sign. The works were compared with those of 62 pairs, mostly from liquid drops on ceramics or glass and then raised by 28% (the median by which the solid metals' calculated surface energies exceed their liquids' measured surface tensions), and were 0.76 J/m² too high on average, most of all on nitrides, SiC and diamond, and their differences were worse than predicting none (1.04 against 0.54 J/m²). The dipole is unchecked. Where two metals' barriers were calculated to differ by 0.65 eV or more, the measured difference was typically a third of that, so a ranking of metals is the calculation's, and may not hold in real contacts. The 25 electron barriers that were calculated at 0.6 eV or less, with 1.5 eV or more for holes, were 0.5 eV too low on average. About a fifth of the library was added after this comparison: most of its magnets, ordered alloys and semimetals, every crystal of over 24 atoms, and those with Pr, Nd or a noble gas. Eleven electron barriers with those metals, seven of them Cr's, were then 0.77 eV off, or 0.43 without Cr on BN, which was 2.2 eV too low. Three more were stopped unfinished.", "properties": {"electron barrier": {"bar": "missed, with an error in a change of substrate of 0.63 eV, against a bar of 0.40 and 1.31 for predicting no change", "least_change_taken_as_resolved": "0.65 eV"}, "hole barrier": {"bar": "missed, with an error in a change of substrate of 0.80 eV, against a bar of 0.40 and 1.71 for predicting no change", "least_change_taken_as_resolved": "0.8 eV"}}, "failed": {"a barrier's change between two metals on one substrate": "an error of 0.44 eV, against a bar of 0.40 and 0.38 for predicting no change", "work of separation": "an error in a change of 1.04 J/m², against a bar of 0.45 and 0.54 for predicting no change"}}, "known_limit": "Against measurements of liquid metals on crystals with a gap, this method's works of separation did worse than predicting no change. They are those of ideal, clean faces, and can be many times the measured ones, above all on diamond, SiC and nitrides. Our DFT code often warns that a k-mesh, which is shifted off Γ, lacks the crystal's symmetry. For 107 bulk crystals with that warning, the HSE06 gaps were within 0.1 eV of VASP's. Its effect on the slabs is untested.", "warnings": ["Nothing tests whether the two crystals would react, or whether this interface could be grown. Other faces, endings or oxygen contents can give very different values."], "substrate": {"formula": "GaN", "space_group": "F-43m", "lattice_lengths_A": [4.497, 4.497, 4.497], "face": "(110)", "cells_in_the_ending": 1, "outer_planes_before_relaxing": "GaN, GaN at 1.6 Å", "hse06_gap_eV": 3.0, "spin_orbit_coupling_included": true, "bare_ionisation_energy_eV": 6.66, "bare_electron_affinity_eV": 3.66}, "film": {"formula": "Ni3P", "space_group": "I-4", "lattice_lengths_A": [8.844, 8.844, 4.317], "face": "(110)", "cells_in_the_ending": 1, "outer_planes_before_relaxing": "Ni₂, NiP at 0.4 Å, P at 1.0 Å, Ni at 1.3 Å", "bare_work_function_eV": 4.89}, "fit": "2 cells of Ni₃P(110) on 4 of GaN(110), with [001] along [001], in 57.2 Å² and 160 atoms; the film is strained by +4.2% and +1.7% in the plane and −2.5% along its normal", "values": {"electron_barrier_eV": 1.09, "hole_barrier_eV": 1.92, "work_of_separation_J_per_m2": 1.77, "shortest_distance_across_A": 1.97, "interface_dipole_eV": 0.15}, "standard_errors": {}, "definitions": {"electron_barrier_eV": "The substrate's conduction edge less the Fermi level.", "hole_barrier_eV": "The Fermi level less the substrate's valence edge.", "work_of_separation_J_per_m2": "The energy to part the interface into two relaxed slabs, with the film still strained.", "shortest_distance_across_A": "The shortest distance between an atom of the substrate and one of the film.", "interface_dipole_eV": "How far joining raises the film's levels against the substrate's, from where a common vacuum level puts them."}, "search": ["the learned potential PET-MAD, with D3's dispersion, relaxed 32 placings, and has a work of separation of 1.86 J/m² for this one", "GaN ends, before relaxing and in one cell of its face, in GaN, GaN at 1.6 Å", "Ni₃P ends, before relaxing and in one cell of its face, in Ni₂, NiP at 0.4 Å, P at 1.0 Å, Ni at 1.3 Å"], "other_endings": [], "bonding": "shortest distance across 1.97 Å (Ni–N, the film's atom first); contacts within 1.17 times their covalent radii and 0.7 Å of both atoms' shortest: Ni–N 7.0 per nm² at 1.97–2.00 Å, Ni–Ga 8.7 per nm² at 2.41–2.66 Å, P–Ga 1.7 per nm² at 2.46 Å", "structure": {"cell_A": [[0.0, 4.497, 0.0], [-12.718, 0.0, 0.0], [0.0, 0.0, 43.2]], "symbols": "Ga N Ga N Ga N Ga N Ga N Ga N Ga N Ga N Ga N Ga N Ga N Ga N Ga N Ga N Ga N Ga N Ga N Ga N Ga N Ga N Ga N Ga N Ga N Ga N Ga N Ga N Ga N Ga N Ga N Ga N Ga N Ga N Ga N Ga N Ga N Ga N Ga N Ga N Ga N Ga N Ga N Ga N Ga N Ga N Ga N Ga N Ga N Ga N Ni Ni P Ni P Ni Ni Ni Ni Ni Ni P Ni P Ni Ni Ni Ni P Ni P Ni Ni Ni Ni Ni Ni P Ni P Ni Ni Ni Ni P Ni P Ni Ni Ni Ni Ni Ni P Ni P Ni Ni Ni Ni P Ni P Ni Ni Ni Ni Ni Ni P Ni P Ni Ni", "substrate_atoms": 96, "positions_from_the_learned_potential_A": [[-7.95, 2.47, 6.88], [-6.36, 3.36, 6.66], [-9.54, 0.02, 8.21], [-7.95, 1.12, 8.25], [-7.95, 2.26, 9.86], [-9.54, 3.38, 9.84], [-9.54, 0.0, 11.43], [-7.95, 1.12, 11.43], [-7.95, 2.25, 13.02], [-9.54, 3.37, 13.02], [-6.36, 0.0, 14.61], [-7.95, 1.12, 14.61], [-7.95, 2.25, 16.2], [-6.36, 3.37, 16.2], [-9.54, 0.0, 17.79], [-7.95, 1.12, 17.79], [-7.94, 2.25, 19.37], [-9.54, 3.37, 19.37], [-9.53, 0.01, 20.94], [-7.95, 1.12, 20.97], [-7.98, 2.25, 22.56], [-9.56, 3.37, 22.53], [-9.63, 0.04, 24.06], [-8.04, 1.07, 24.1], [-4.77, 2.47, 6.88], [-3.18, 3.36, 6.66], [-6.36, 0.02, 8.21], [-4.77, 1.12, 8.25], [-4.77, 2.26, 9.86], [-6.36, 3.38, 9.84], [-6.36, 0.0, 11.43], [-4.77, 1.12, 11.43], [-4.77, 2.25, 13.02], [-6.36, 3.37, 13.02], [-3.18, 0.0, 14.61], [-4.77, 1.12, 14.61], [-4.77, 2.25, 16.2], [-3.18, 3.37, 16.2], [-6.36, 0.0, 17.79], [-4.77, 1.12, 17.79], [-4.77, 2.24, 19.38], [-6.36, 3.37, 19.38], [-6.36, 4.49, 20.96], [-4.77, 1.12, 20.98], [-4.76, 2.24, 22.6], [-6.38, 3.32, 22.54], [-6.41, 0.02, 24.04], [-4.76, 0.98, 24.04], [-1.59, 2.47, 6.88], [-12.72, 3.36, 6.66], [-3.18, 0.02, 8.21], [-1.59, 1.12, 8.25], [-1.59, 2.26, 9.86], [-3.18, 3.38, 9.84], [-3.18, 0.0, 11.43], [-1.59, 1.12, 11.43], [-1.59, 2.25, 13.02], [-3.18, 3.37, 13.02], [-0.0, 0.0, 14.61], [-1.59, 1.12, 14.61], [-1.59, 2.25, 16.2], [-0.0, 3.37, 16.2], [-3.18, 0.0, 17.79], [-1.59, 1.12, 17.79], [-1.6, 2.25, 19.37], [-3.19, 3.37, 19.38], [-3.19, 0.0, 20.96], [-1.59, 1.12, 20.95], [-1.57, 2.26, 22.53], [-3.17, 3.34, 22.54], [-3.11, 0.01, 24.08], [-1.54, 1.11, 24.06], [-11.13, 2.47, 6.88], [-9.54, 3.36, 6.66], [-12.72, 0.02, 8.21], [-11.13, 1.12, 8.25], [-11.13, 2.26, 9.86], [-12.72, 3.38, 9.84], [0.0, 0.0, 11.43], [-11.13, 1.12, 11.43], [-11.13, 2.25, 13.02], [0.0, 3.37, 13.02], [-9.54, 0.0, 14.61], [-11.13, 1.12, 14.61], [-11.13, 2.25, 16.2], [-9.54, 3.37, 16.2], [0.0, 0.0, 17.79], [-11.13, 1.12, 17.79], [-11.13, 2.25, 19.36], [-0.0, 3.37, 19.37], [-0.0, 0.02, 20.92], [-11.13, 1.12, 20.94], [-11.13, 2.27, 22.51], [-12.7, 3.38, 22.5], [-12.66, 0.07, 24.0], [-11.13, 1.22, 24.13], [-8.94, 3.85, 36.54], [-11.39, 0.39, 36.51], [-9.58, 1.55, 36.4], [-1.01, 3.74, 36.31], [-0.46, 1.51, 36.05], [-11.33, 2.7, 35.61], [-8.77, 2.53, 34.57], [-10.03, 0.24, 34.48], [-12.49, 0.3, 34.23], [-0.99, 2.53, 34.1], [-11.04, 2.6, 33.19], [-9.13, 1.34, 32.88], [-8.76, 3.61, 32.34], [-0.06, 1.53, 32.36], [-10.95, 0.3, 32.04], [-0.67, 3.84, 31.97], [-9.15, 1.55, 30.61], [-11.58, 2.56, 30.64], [-9.75, 3.75, 30.24], [-1.03, 1.33, 30.32], [-0.65, 3.58, 29.76], [-11.48, 0.35, 29.45], [-8.86, 0.24, 28.43], [-10.14, 2.49, 28.36], [-12.53, 2.42, 28.08], [-1.0, 0.3, 28.03], [-11.15, 0.24, 27.05], [-9.33, 3.57, 26.57], [-8.49, 1.55, 25.98], [-0.21, 3.64, 26.29], [-11.08, 2.44, 25.69], [-1.02, 1.61, 25.91], [-2.58, 1.6, 36.54], [-5.04, 2.64, 36.51], [-3.22, 3.8, 36.4], [-7.37, 1.49, 36.31], [-6.82, 3.76, 36.05], [-4.97, 0.45, 35.61], [-2.41, 0.28, 34.57], [-3.67, 2.49, 34.48], [-6.13, 2.55, 34.23], [-7.35, 0.28, 34.1], [-4.69, 0.35, 33.19], [-2.78, 3.58, 32.88], [-2.4, 1.36, 32.34], [-6.42, 3.78, 32.36], [-4.59, 2.55, 32.04], [-7.02, 1.59, 31.97], [-2.8, 3.85, 30.69], [-5.2, 0.31, 30.7], [-3.39, 1.55, 30.33], [-7.43, 3.66, 30.32], [-7.01, 1.35, 29.84], [-5.15, 2.59, 29.5], [-2.42, 2.57, 28.62], [-3.68, 0.32, 28.47], [-6.09, 0.25, 28.27], [-7.65, 2.47, 28.19], [-4.73, 2.83, 27.12], [-2.97, 1.52, 26.77], [-2.48, 3.77, 26.37], [-6.45, 1.64, 26.59], [-4.74, 0.54, 25.96], [-7.12, 3.85, 26.28]], "relaxed_positions_A": [[-7.95, 2.47, 6.88], [-6.36, 3.36, 6.66], [-9.54, 0.02, 8.21], [-7.95, 1.12, 8.25], [-7.95, 2.26, 9.86], [-9.54, 3.38, 9.84], [-9.54, 0.0, 11.43], [-7.95, 1.12, 11.43], [-7.95, 2.25, 13.02], [-9.54, 3.37, 13.02], [-6.36, 0.0, 14.61], [-7.95, 1.12, 14.61], [-7.95, 2.25, 16.2], [-6.36, 3.37, 16.2], [-9.54, 0.0, 17.79], [-7.95, 1.12, 17.79], [-7.94, 2.24, 19.38], [-9.54, 3.37, 19.37], [-9.53, 0.0, 20.95], [-7.95, 1.12, 20.97], [-7.98, 2.24, 22.57], [-9.56, 3.37, 22.54], [-9.63, 0.02, 24.08], [-8.03, 1.05, 24.09], [-4.77, 2.47, 6.88], [-3.18, 3.36, 6.66], [-6.36, 0.02, 8.21], [-4.77, 1.12, 8.25], [-4.77, 2.26, 9.86], [-6.36, 3.38, 9.84], [-6.36, 0.0, 11.43], [-4.77, 1.12, 11.43], [-4.77, 2.25, 13.02], [-6.36, 3.37, 13.02], [-3.18, 0.0, 14.61], [-4.77, 1.12, 14.61], [-4.77, 2.25, 16.2], [-3.18, 3.37, 16.2], [-6.36, 0.0, 17.79], [-4.77, 1.12, 17.79], [-4.77, 2.24, 19.39], [-6.36, 3.37, 19.38], [-6.36, 4.49, 20.97], [-4.77, 1.12, 20.98], [-4.76, 2.23, 22.6], [-6.38, 3.31, 22.55], [-6.41, -0.0, 24.06], [-4.76, 0.97, 24.04], [-1.59, 2.47, 6.88], [-12.72, 3.36, 6.66], [-3.18, 0.02, 8.21], [-1.59, 1.12, 8.25], [-1.59, 2.26, 9.86], [-3.18, 3.38, 9.84], [-3.18, 0.0, 11.43], [-1.59, 1.12, 11.43], [-1.59, 2.25, 13.02], [-3.18, 3.37, 13.02], [0.0, 0.0, 14.61], [-1.59, 1.12, 14.61], [-1.59, 2.25, 16.2], [0.0, 3.37, 16.2], [-3.18, 0.0, 17.79], [-1.59, 1.12, 17.79], [-1.6, 2.25, 19.37], [-3.18, 3.37, 19.38], [-3.19, -0.0, 20.97], [-1.59, 1.12, 20.95], [-1.57, 2.26, 22.53], [-3.17, 3.33, 22.55], [-3.11, -0.01, 24.1], [-1.53, 1.1, 24.04], [-11.13, 2.47, 6.88], [-9.54, 3.36, 6.66], [-12.72, 0.02, 8.21], [-11.13, 1.12, 8.25], [-11.13, 2.26, 9.86], [-12.72, 3.38, 9.84], [0.0, 0.0, 11.43], [-11.13, 1.12, 11.43], [-11.13, 2.25, 13.02], [0.0, 3.37, 13.02], [-9.54, 0.0, 14.61], [-11.13, 1.12, 14.61], [-11.13, 2.25, 16.2], [-9.54, 3.37, 16.2], [0.0, 0.0, 17.79], [-11.13, 1.12, 17.79], [-11.13, 2.25, 19.37], [-0.0, 3.36, 19.36], [-0.0, 0.01, 20.93], [-11.13, 1.12, 20.95], [-11.13, 2.26, 22.53], [-12.7, 3.37, 22.51], [-12.65, 0.07, 24.01], [-11.12, 1.21, 24.15], [-8.93, 3.88, 36.56], [-11.39, 0.42, 36.52], [-9.57, 1.58, 36.42], [-1.0, 3.77, 36.32], [-0.45, 1.54, 36.06], [-11.32, 2.73, 35.62], [-8.76, 2.56, 34.58], [-10.02, 0.27, 34.5], [-12.48, 0.33, 34.24], [-0.98, 2.56, 34.11], [-11.04, 2.63, 33.2], [-9.13, 1.37, 32.89], [-8.75, 3.64, 32.35], [-0.05, 1.56, 32.37], [-10.94, 0.33, 32.05], [-0.66, 3.87, 31.98], [-9.14, 1.58, 30.61], [-11.59, 2.59, 30.64], [-9.75, 3.78, 30.25], [-1.02, 1.35, 30.32], [-0.65, 3.63, 29.76], [-11.46, 0.39, 29.44], [-8.9, 0.26, 28.41], [-10.17, 2.52, 28.38], [-12.55, 2.45, 28.08], [-0.99, 0.32, 28.01], [-11.16, 0.27, 27.03], [-9.33, 3.58, 26.59], [-8.47, 1.59, 25.96], [-0.21, 3.65, 26.28], [-11.06, 2.46, 25.71], [-1.02, 1.61, 25.88], [-2.57, 1.63, 36.56], [-5.03, 2.67, 36.52], [-3.21, 3.83, 36.42], [-7.36, 1.52, 36.32], [-6.81, 3.79, 36.06], [-4.96, 0.48, 35.62], [-2.4, 0.31, 34.58], [-3.66, 2.52, 34.5], [-6.12, 2.58, 34.24], [-7.34, 0.31, 34.11], [-4.68, 0.38, 33.2], [-2.77, 3.62, 32.89], [-2.39, 1.39, 32.35], [-6.41, 3.81, 32.37], [-4.58, 2.58, 32.05], [-7.02, 1.62, 31.98], [-2.8, 3.89, 30.7], [-5.22, 0.35, 30.71], [-3.39, 1.57, 30.34], [-7.43, 3.7, 30.31], [-6.98, 1.42, 29.85], [-5.12, 2.66, 29.52], [-2.42, 2.59, 28.65], [-3.7, 0.34, 28.49], [-6.11, 0.3, 28.28], [-7.69, 2.48, 28.17], [-4.7, 2.86, 27.14], [-2.95, 1.52, 26.81], [-2.49, 3.76, 26.39], [-6.44, 1.7, 26.59], [-4.73, 0.56, 25.97], [-7.09, 3.87, 26.29]], "largest_force_eV_per_A": 0.05}, "run_times": ["structure search with the learned potential PET-MAD and D3 (160 atoms): 348 s on 16 vCPUs (AMD EPYC).", "r²SCAN+rVV10 potentials and edges of a bulk crystal in our DFT code (2 atoms): 6 s on 16 vCPUs (AMD EPYC).", "HSE06 band edges of a bulk crystal in our DFT code (2 atoms): 4 s on 16 vCPUs (AMD EPYC).", "r²SCAN+rVV10 relaxation of a slab in our DFT code, 3 runs (64 to 160 atoms): 51 to 331 s each on 16 vCPUs (AMD EPYC, Intel Xeon).", "r²SCAN+rVV10 single point of a slab in our DFT code (160 atoms): 212 s on 60 vCPUs (AMD EPYC).", "r²SCAN+rVV10 single point of a slab in our DFT code, 2 runs (64 to 96 atoms): 131 to 135 s each on 16 vCPUs (AMD EPYC, Intel Xeon)."]}